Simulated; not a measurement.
{"formula": "Y2Ru3RhSi4", "space_group": "P-4m2", "property": "Bader charges", "method": {"name": "r²SCAN, with Bader's analysis of the density", "program": "our DFT code", "known_error": "In our tests on over 100 crystals, our DFT code's and VASP's mean charges of an element differed by 0.01 e in the median, and by about 0.3 e at most, in perchlorates, where our DFT code's match a calculation with all the electrons."}, "notes": ["Sites are numbered by element in the order of the structure's list, and are given only where an element's atoms differ by 0.05 e or more.", "A Bader charge is not an oxidation state: in a salt it's usually smaller, and in an alloy it also counts how the atoms share the space.", "Our own script averages the atoms' charges, and gives any maximum of the density on a bond between two like atoms of a non-metal or metalloid to those atoms.", "Electrons between the atoms, as in an electride, count as an atom's unless the density has a maximum there."], "structure": {"cell": {"a": 4.133, "c": 9.642}, "sites": [["Y", "2g", 0, 0.5, 0.2462], ["Ru", "1a", 0, 0, 0], ["Ru", "1b", 0.5, 0.5, 0], ["Ru", "1c", 0.5, 0.5, 0.5], ["Rh", "1d", 0, 0, 0.5], ["Si", "2g", 0, 0.5, 0.6215], ["Si", "2g", 0, 0.5, 0.8823]], "relaxed_in": "r²SCAN", "starting_structure": "a guess, made by putting other elements into another crystal's structure, and relaxing or resizing it with learned potentials"}, "values": {"mean_charges_e": {"Y": 1.8, "Ru": -1.15, "Rh": -1.17, "Si": 0.25}, "charges_of_unlike_sites_e": {"Ru1": -1.17, "Ru2": -1.17, "Ru3": -1.09}, "mean_basin_volumes_Å3": {"Y": 14.7, "Ru": 19.6, "Rh": 19.6, "Si": 14.2}}, "ground_state": {"method": "r²SCAN", "program": "our DFT code", "energy_above_hull_meV_per_atom": 0, "magnetic_order": "none"}, "run_times": {"this_property": ["Our DFT code, r²SCAN single point with Bader charges (10 atoms, 576 k-points): 57 s on 4 vCPUs (AMD EPYC)."]}}